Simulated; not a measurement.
{"material": "Fd-3m PrMg₂(110) on Cc Cu₂SiS₃(010)", "family": "metals on semiconductors and insulators", "design": {"substrate": "Cu2SiS3", "film": "PrMg2", "fit": 1}, "method": "One abrupt interface between two stoichiometric slabs in vacuum, at 0 K, with the film strained to the substrate. Indices are on the axes of each space group's standard setting. Each crystal was relaxed beforehand in r²SCAN+rVV10 in VASP. The learned potential PET-MAD ranked its faces and endings, and with D3 chose the arrangement, and but for magnetic metals and some other magnets set the film's thinning and inner displacements and each slab's far face, which DFT holds as they are. r²SCAN+rVV10 in our DFT code (PAW, 480 eV, dipole correction) relaxed up to 6 Å on each side of the interface, and the same atoms of each slab alone, for up to three pairs of endings. The values are those of the pair with the highest work of separation less the cost of its two cuts, which is the potential's less what the bare slabs gain in DFT. Band edges are those of the unstrained bulk crystals in HSE06, plus any spin–orbit shift from r²SCAN in VASP, lined up by the atoms' potentials in each slab's middle, and followed to the interface along any field there.", "check_against_measurements": {"summary": "The barriers were compared with published measurements on 249 pairs, whatever face was measured and with a pair's two barriers related by its measured gap, and were 0.45 eV off for electrons and 0.53 for holes (root mean square), with the largest misses on wide gaps. Their differences between two substrates under one metal beat predicting none, though for electrons only narrowly without the gaps of over 5 eV, but those between two metals on one substrate didn't: they were 0.44 eV off against 0.38, though 70% of those measured at 0.2 eV or more had the right sign. The works were compared with those of 62 pairs, mostly from liquid drops on ceramics or glass and then raised by 28% (the median by which the solid metals' calculated surface energies exceed their liquids' measured surface tensions), and were 0.76 J/m² too high on average, most of all on nitrides, SiC and diamond, and their differences were worse than predicting none (1.04 against 0.54 J/m²). The dipole is unchecked. Where two metals' barriers were calculated to differ by 0.65 eV or more, the measured difference was typically a third of that, so a ranking of metals is the calculation's, and may not hold in real contacts. The 25 electron barriers that were calculated at 0.6 eV or less, with 1.5 eV or more for holes, were 0.5 eV too low on average. About a fifth of the library was added after this comparison: most of its magnets, ordered alloys and semimetals, every crystal of over 24 atoms, and those with Pr, Nd or a noble gas. Eleven electron barriers with those metals, seven of them Cr's, were then 0.77 eV off, or 0.43 without Cr on BN, which was 2.2 eV too low. Three more were stopped unfinished.", "properties": {"electron barrier": {"bar": "missed, with an error in a change of substrate of 0.63 eV, against a bar of 0.40 and 1.31 for predicting no change", "least_change_taken_as_resolved": "0.65 eV"}, "hole barrier": {"bar": "missed, with an error in a change of substrate of 0.80 eV, against a bar of 0.40 and 1.71 for predicting no change", "least_change_taken_as_resolved": "0.8 eV"}}, "failed": {"a barrier's change between two metals on one substrate": "an error of 0.44 eV, against a bar of 0.40 and 0.38 for predicting no change", "work of separation": "an error in a change of 1.04 J/m², against a bar of 0.45 and 0.54 for predicting no change"}}, "known_limit": "Against measurements of liquid metals on crystals with a gap, this method's works of separation did worse than predicting no change. They are those of ideal, clean faces, and can be many times the measured ones, above all on diamond, SiC and nitrides. Our DFT code often warns that a k-mesh, which is shifted off Γ, lacks the crystal's symmetry. For 107 bulk crystals with that warning, the HSE06 gaps were within 0.1 eV of VASP's. Its effect on the slabs is untested.", "warnings": ["The 4f electrons of Pr are held in the core, as for a trivalent atom, by pslibrary's PAW files with an added f projector that was set by agreement with VASP.", "Nothing tests how far the two crystals would react in time, or whether this interface could be grown. Other faces, endings or oxygen contents can give very different values."], "caution": "Some of these results are doubtful; see the notes after them.", "substrate": {"formula": "Cu2SiS3", "space_group": "Cc", "lattice_lengths_A": [6.284, 11.067, 6.266], "face": "(010)", "cells_in_the_ending": 1, "outer_planes_before_relaxing": "CuSiS₂, Cu₂S₂ at 1.9 Å", "on_the_relaxed_bare_face": "each element's outermost atom lies at a depth of 0.0 Å for S, 0.9 Å for Cu and 0.9 Å for Si", "hse06_gap_eV": 2.51, "r2scan_rvv10_gap_without_spin_orbit_coupling_eV": 1.66, "spin_orbit_coupling_included": true, "bare_ionisation_energy_eV": 6.07, "bare_electron_affinity_eV": 3.56}, "film": {"formula": "PrMg2", "space_group": "Fd-3m", "lattice_lengths_A": [8.689, 8.689, 8.689], "face": "(110)", "cells_in_the_ending": 1, "outer_planes_before_relaxing": "Pr₂Mg₂, Mg₂ at 1.5 Å", "on_the_relaxed_bare_face": "each element's outermost atom lies at a depth of 0.0 Å for Mg and 0.1 Å for Pr", "note": "The lattice lengths are the unstrained crystal's, and the bare levels the strained film's.", "bare_work_function_eV": 3.18}, "fit": "2 cells of PrMg₂(110) on 3 of Cu₂SiS₃(010), with [1-10] along [100], in 112.1 Å² and 192 atoms; the film is strained by +3.6% and +1.4% in the plane and −1.5% along its normal", "values": {"electron_barrier_eV": 1.15, "hole_barrier_eV": 1.36, "work_of_separation_J_per_m2": 2.06, "shortest_distance_across_A": 2.51, "interface_dipole_eV": -1.53}, "standard_errors": {}, "definitions": {"electron_barrier_eV": "The substrate's conduction edge less the Fermi level.", "hole_barrier_eV": "The Fermi level less the substrate's valence edge.", "work_of_separation_J_per_m2": "The energy to part the interface into two relaxed slabs, with the film still strained.", "shortest_distance_across_A": "The shortest distance between an atom of the substrate and one of the film.", "interface_dipole_eV": "How far joining raises the film's levels against the substrate's, from where a common vacuum level puts them."}, "search": ["the learned potential PET-MAD, with D3's dispersion, relaxed 32 placings of 3 pairs of endings, and has a work of separation of 2.20 J/m² for this one", "Cu₂SiS₃ ends, before relaxing and in one cell of its face, in CuSiS₂, Cu₂S₂ at 1.9 Å", "PrMg₂ ends, before relaxing and in one cell of its face, in Pr₂Mg₂, Mg₂ at 1.5 Å", "the potential has no spin, and was given La in place of Pr"], "other_endings": ["in the same DFT with PrMg₂ ending in Mg₂, Pr₂Mg₂ at 1.5 Å, which ranks 0.27 J/m² behind: electron barrier 1.25 eV, hole barrier 1.25 eV, dipole −1.20 eV and work of separation 1.80 J/m², with a bare work function of 3.61 eV for PrMg₂ and Mg–S nearest across (its joined cell's furthest atom, of Cu, moved 0.79 Å)", "in the same DFT with PrMg₂ ending in Mg, Pr₂Mg₂ at 1.5 Å (the cut goes through a plane of Mg₂, and leaves it partly filled, with Mg), which ranks 0.31 J/m² behind: electron barrier 1.19 eV, hole barrier 1.32 eV, dipole −1.22 eV and work of separation 1.75 J/m², with a bare work function of 3.53 eV for PrMg₂ and Mg–S nearest across (its joined cell's furthest atom, of S, moved 0.73 Å)"], "bonding": "shortest distance across 2.51 Å (Mg–S, the film's atom first); contacts within 1.17 times their covalent radii and 0.7 Å of both atoms' shortest: Mg–S 5.4 per nm² at 2.51–2.87 Å, Mg–Si 2.7 per nm² at 2.57–2.85 Å, Pr–S 8.9 per nm² at 2.69–3.38 Å, Mg–Cu 1.8 per nm² at 2.78–3.01 Å, Pr–Si 2.7 per nm² at 3.00–3.08 Å, Pr–Cu 5.4 per nm² at 3.15–3.38 Å", "structure": {"cell_A": [[-1.976, 5.966, 0.0], [-16.823, -5.966, 0.0], [0.0, 0.0, 46.08]], "symbols": "S S Si Cu S Cu Cu S Cu Si S S S S Si Cu S Cu Cu S Cu Si S S S S Si Cu S Cu Cu S Cu Si S S S S Si Cu S Cu Cu S Cu Si S S S S Si Cu S Cu Cu S Cu Si S S S S Si Cu S Cu Cu S Cu Si S S S S Si Cu S Cu Cu S Cu Si S S S S Si Cu S Cu Cu S Cu Si S S S S Si Cu S Cu Cu S Cu Si S S S S Si Cu S Cu Cu S Cu Si S S S S Si Cu S Cu Cu S Cu Si S S S S Si Cu S Cu Cu S Cu Si S S Mg Mg Pr Pr Mg Mg Mg Mg Pr Pr Mg Mg Mg Mg Pr Pr Mg Mg Mg Mg Pr Pr Mg Mg Mg Mg Pr Pr Mg Mg Mg Mg Pr Pr Mg Mg Mg Mg Pr Pr Mg Mg Mg Mg Pr Pr Mg Mg", "substrate_atoms": 144, "positions_from_the_learned_potential_A": [[-10.43, -3.64, 6.53], [-8.46, -0.77, 6.66], [-8.8, -2.68, 7.38], [-12.93, 0.33, 7.41], [-9.34, 2.32, 8.55], [-7.05, 2.97, 8.51], [-9.34, -0.01, 8.64], [-11.53, -0.7, 8.82], [-8.39, -2.97, 10.45], [-12.44, 0.13, 10.5], [-10.55, -3.74, 10.54], [-8.26, -0.66, 10.61], [-11.4, -0.67, 12.3], [-9.4, 2.23, 12.39], [-9.31, 0.14, 12.4], [-11.54, -2.98, 12.43], [-8.43, -0.69, 14.1], [-6.28, 0.01, 14.17], [-8.42, -2.97, 14.28], [-10.57, -3.67, 14.35], [-9.4, 0.01, 16.03], [-11.46, -2.84, 16.06], [-11.55, -0.75, 16.06], [-9.26, 2.32, 16.15], [-10.41, -3.65, 17.83], [-8.41, -0.75, 17.93], [-8.33, -2.84, 17.93], [-12.53, 0.01, 17.96], [-9.41, 2.29, 19.64], [-7.27, 3.0, 19.7], [-9.41, 0.01, 19.82], [-11.56, -0.69, 19.88], [-8.41, -2.98, 21.56], [-12.45, 0.14, 21.59], [-10.56, -3.73, 21.6], [-8.27, -0.67, 21.69], [-11.42, -0.67, 23.38], [-9.42, 2.24, 23.45], [-9.35, 0.14, 23.42], [-11.57, -2.94, 23.45], [-8.45, -0.74, 25.14], [-6.3, 0.05, 25.18], [-10.41, 2.87, 25.41], [-10.62, -3.6, 25.37], [-9.94, 0.47, 26.31], [-11.21, -2.97, 27.35], [-11.54, -0.76, 27.26], [-9.34, 2.34, 27.4], [-6.14, 2.33, 6.53], [-2.2, -0.77, 6.66], [-4.51, 3.28, 7.38], [-6.66, 0.33, 7.41], [-3.07, 2.32, 8.55], [-17.61, -3.0, 8.51], [-3.07, -0.01, 8.64], [-5.26, -0.7, 8.82], [-4.1, 2.99, 10.45], [-6.17, 0.13, 10.5], [-6.26, 2.23, 10.54], [-2.0, -0.66, 10.61], [-5.13, -0.67, 12.3], [-3.14, 2.23, 12.39], [-3.05, 0.14, 12.4], [-7.25, 2.99, 12.43], [-2.16, -0.69, 14.1], [-0.01, 0.01, 14.17], [-4.13, 3.0, 14.28], [-6.28, 2.29, 14.35], [-3.13, 0.01, 16.03], [-7.17, 3.12, 16.06], [-5.28, -0.75, 16.06], [-2.99, 2.32, 16.15], [-6.12, 2.32, 17.83], [-2.15, -0.75, 17.93], [-4.04, 3.12, 17.93], [-6.27, 0.01, 17.96], [-3.15, 2.29, 19.64], [-1.0, 3.0, 19.7], [-3.15, 0.01, 19.82], [-5.29, -0.69, 19.88], [-4.12, 2.99, 21.56], [-6.18, 0.14, 21.59], [-6.27, 2.23, 21.6], [-2.0, -0.67, 21.69], [-5.12, -0.66, 23.37], [-3.09, 2.22, 23.44], [-3.01, 0.13, 23.49], [-7.3, 3.04, 23.42], [-2.03, -0.72, 25.16], [-16.5, -5.81, 25.52], [-4.28, 3.0, 25.17], [-6.42, 2.28, 25.33], [-3.3, -0.22, 26.95], [-7.11, 2.78, 27.3], [-5.45, -0.97, 27.04], [-3.76, 2.17, 27.25], [-16.7, -3.64, 6.53], [-14.73, -0.77, 6.66], [-15.07, -2.68, 7.38], [-0.4, 0.33, 7.41], [-13.63, -3.64, 8.55], [-11.34, -3.0, 8.51], [-15.6, -0.01, 8.64], [-17.8, -0.7, 8.82], [-14.66, -2.97, 10.45], [-16.73, -5.84, 10.5], [-16.82, -3.74, 10.54], [-14.53, -0.66, 10.61], [-17.67, -0.67, 12.3], [-13.69, -3.73, 12.39], [-15.58, 0.14, 12.4], [-17.81, -2.98, 12.43], [-14.69, -0.69, 14.1], [-12.55, 0.01, 14.17], [-14.69, -2.97, 14.28], [-16.84, -3.67, 14.35], [-15.66, 0.01, 16.03], [-17.73, -2.84, 16.06], [-17.81, -0.75, 16.06], [-13.55, -3.65, 16.15], [-16.68, -3.65, 17.83], [-14.68, -0.75, 17.93], [-14.59, -2.84, 17.93], [-16.82, -5.96, 17.96], [-13.7, -3.67, 19.64], [-11.56, -2.97, 19.7], [-15.68, 0.01, 19.82], [-17.83, -0.69, 19.88], [-14.68, -2.98, 21.56], [-16.74, -5.82, 21.59], [-16.83, -3.73, 21.6], [-14.53, -0.67, 21.69], [-17.66, -0.67, 23.43], [-13.69, -3.72, 23.43], [-15.59, 0.15, 23.45], [-17.73, -3.0, 23.55], [-14.65, -0.66, 25.16], [-12.45, 0.11, 25.32], [-14.88, -3.06, 25.25], [-16.99, -3.62, 25.57], [-15.85, 0.5, 26.64], [-2.2, 1.13, 28.47], [-17.43, -0.62, 27.72], [-13.52, -3.26, 27.11], [-16.33, -0.48, 39.55], [-3.07, 0.9, 39.55], [-4.94, 3.59, 38.08], [-6.05, -0.18, 38.08], [-1.29, 3.2, 38.15], [-0.3, 0.21, 38.13], [-2.91, 0.96, 36.58], [-16.49, -0.53, 36.58], [-16.54, -3.86, 35.11], [-2.86, 4.3, 35.12], [-4.51, -1.28, 35.07], [-5.49, 1.71, 35.07], [-16.51, -0.52, 33.51], [-2.82, 0.99, 33.67], [-4.93, 3.61, 32.24], [-6.16, -0.18, 32.07], [-1.25, 3.25, 31.95], [-0.27, 0.24, 31.99], [-3.06, 0.98, 30.89], [-16.48, -0.56, 30.3], [-16.24, -3.74, 28.14], [-2.93, 4.33, 28.81], [-4.37, -1.17, 29.32], [-5.41, 1.78, 29.17], [-7.92, 2.5, 39.55], [-11.48, -2.08, 39.55], [-13.35, 0.61, 38.08], [-14.46, -3.16, 38.08], [-9.7, 0.21, 38.15], [-8.71, -2.77, 38.13], [-11.32, -2.03, 36.58], [-8.07, 2.45, 36.58], [-8.13, -0.88, 35.11], [-11.27, 1.31, 35.12], [-12.92, -4.26, 35.07], [-13.9, -1.27, 35.07], [-8.11, 2.44, 33.57], [-11.28, -2.04, 33.58], [-13.39, 0.51, 31.99], [-14.48, -3.13, 32.04], [-9.66, 0.2, 31.99], [-8.66, -2.74, 32.01], [-11.25, -2.06, 30.61], [-8.04, 2.48, 30.49], [-8.01, -0.85, 28.31], [-11.31, 1.34, 29.22], [-12.76, -4.31, 29.25], [-13.67, -1.27, 28.96]], "relaxed_positions_A": [[-10.43, -3.64, 6.53], [-8.46, -0.77, 6.66], [-8.8, -2.68, 7.38], [-12.93, 0.33, 7.41], [-9.34, 2.32, 8.55], [-7.05, 2.97, 8.51], [-9.34, -0.01, 8.64], [-11.53, -0.7, 8.82], [-8.39, -2.97, 10.45], [-12.44, 0.13, 10.5], [-10.55, -3.74, 10.54], [-8.26, -0.66, 10.61], [-11.4, -0.67, 12.3], [-9.4, 2.23, 12.39], [-9.31, 0.14, 12.4], [-11.54, -2.98, 12.43], [-8.43, -0.69, 14.1], [-6.28, 0.01, 14.17], [-8.42, -2.97, 14.28], [-10.57, -3.67, 14.35], [-9.4, 0.01, 16.03], [-11.46, -2.84, 16.06], [-11.55, -0.75, 16.06], [-9.26, 2.32, 16.15], [-10.41, -3.65, 17.83], [-8.41, -0.75, 17.93], [-8.33, -2.84, 17.93], [-12.53, 0.01, 17.96], [-9.41, 2.29, 19.64], [-7.27, 3.0, 19.7], [-9.41, 0.01, 19.82], [-11.56, -0.69, 19.88], [-8.41, -2.98, 21.56], [-12.45, 0.14, 21.59], [-10.56, -3.73, 21.6], [-8.27, -0.67, 21.69], [-11.42, -0.66, 23.37], [-9.41, 2.24, 23.44], [-9.35, 0.15, 23.42], [-11.56, -2.95, 23.48], [-8.48, -0.71, 25.15], [-6.3, 0.01, 25.22], [-10.4, 2.93, 25.37], [-10.6, -3.61, 25.39], [-9.93, 0.48, 26.42], [-11.15, -2.97, 27.38], [-11.57, -0.76, 27.25], [-9.36, 2.42, 27.35], [-6.14, 2.33, 6.53], [-2.2, -0.77, 6.66], [-4.51, 3.28, 7.38], [-6.66, 0.33, 7.41], [-3.07, 2.32, 8.55], [-17.61, -3.0, 8.51], [-3.07, -0.01, 8.64], [-5.26, -0.7, 8.82], [-4.1, 2.99, 10.45], [-6.17, 0.13, 10.5], [-6.26, 2.23, 10.54], [-2.0, -0.66, 10.61], [-5.13, -0.67, 12.3], [-3.14, 2.23, 12.39], [-3.05, 0.14, 12.4], [-7.25, 2.99, 12.43], [-2.16, -0.69, 14.1], [-0.01, 0.01, 14.17], [-4.13, 3.0, 14.28], [-6.28, 2.29, 14.35], [-3.13, 0.01, 16.03], [-7.17, 3.12, 16.06], [-5.28, -0.75, 16.06], [-2.99, 2.32, 16.15], [-6.12, 2.32, 17.83], [-2.15, -0.75, 17.93], [-4.04, 3.12, 17.93], [-6.27, 0.01, 17.96], [-3.15, 2.29, 19.64], [-1.0, 3.0, 19.7], [-3.15, 0.01, 19.82], [-5.29, -0.69, 19.88], [-4.12, 2.99, 21.56], [-6.18, 0.14, 21.59], [-6.27, 2.23, 21.6], [-2.0, -0.67, 21.69], [-5.12, -0.66, 23.36], [-3.08, 2.22, 23.44], [-3.0, 0.13, 23.49], [-7.29, 3.03, 23.45], [-2.05, -0.72, 25.18], [-16.58, -5.84, 25.63], [-4.24, 2.96, 25.22], [-6.38, 2.25, 25.33], [-3.28, -0.16, 26.98], [-7.13, 2.79, 27.27], [-5.43, -0.98, 27.05], [-3.73, 2.16, 27.3], [-16.7, -3.64, 6.53], [-14.73, -0.77, 6.66], [-15.07, -2.68, 7.38], [-0.4, 0.33, 7.41], [-13.63, -3.64, 8.55], [-11.34, -3.0, 8.51], [-15.6, -0.01, 8.64], [-17.8, -0.7, 8.82], [-14.66, -2.97, 10.45], [-16.73, -5.84, 10.5], [-16.82, -3.74, 10.54], [-14.53, -0.66, 10.61], [-17.67, -0.67, 12.3], [-13.69, -3.73, 12.39], [-15.58, 0.14, 12.4], [-17.81, -2.98, 12.43], [-14.69, -0.69, 14.1], [-12.55, 0.01, 14.17], [-14.69, -2.97, 14.28], [-16.84, -3.67, 14.35], [-15.66, 0.01, 16.03], [-17.73, -2.84, 16.06], [-17.81, -0.75, 16.06], [-13.55, -3.65, 16.15], [-16.68, -3.65, 17.83], [-14.68, -0.75, 17.93], [-14.59, -2.84, 17.93], [-16.82, -5.96, 17.96], [-13.7, -3.67, 19.64], [-11.56, -2.97, 19.7], [-15.68, 0.01, 19.82], [-17.83, -0.69, 19.88], [-14.68, -2.98, 21.56], [-16.74, -5.82, 21.59], [-16.83, -3.73, 21.6], [-14.53, -0.67, 21.69], [-17.66, -0.66, 23.42], [-13.7, -3.71, 23.44], [-15.59, 0.16, 23.46], [-17.73, -2.99, 23.56], [-14.67, -0.65, 25.17], [-12.47, 0.09, 25.31], [-14.84, -3.03, 25.29], [-16.96, -3.63, 25.56], [-15.84, 0.49, 26.73], [-2.17, 1.1, 28.6], [-17.51, -0.66, 27.62], [-13.5, -3.28, 27.14], [-16.32, -0.48, 39.58], [-3.06, 0.91, 39.58], [-4.93, 3.6, 38.11], [-6.04, -0.18, 38.11], [-1.28, 3.2, 38.17], [-0.29, 0.22, 38.15], [-2.9, 0.96, 36.61], [-16.48, -0.53, 36.61], [-16.53, -3.86, 35.14], [-2.85, 4.3, 35.14], [-4.5, -1.27, 35.1], [-5.48, 1.71, 35.1], [-16.53, -0.53, 33.53], [-2.81, 1.01, 33.72], [-4.92, 3.69, 32.26], [-6.22, -0.22, 32.09], [-1.27, 3.25, 31.97], [-0.29, 0.25, 31.99], [-3.17, 1.04, 30.97], [-16.54, -0.6, 30.32], [-16.23, -3.79, 28.15], [-2.92, 4.29, 28.89], [-4.37, -1.12, 29.35], [-5.46, 1.82, 29.17], [-7.91, 2.5, 39.58], [-11.47, -2.08, 39.58], [-13.34, 0.62, 38.11], [-14.45, -3.16, 38.11], [-9.69, 0.22, 38.17], [-8.7, -2.76, 38.15], [-11.31, -2.02, 36.61], [-8.06, 2.45, 36.61], [-8.12, -0.87, 35.14], [-11.26, 1.32, 35.14], [-12.91, -4.25, 35.1], [-13.89, -1.27, 35.1], [-8.1, 2.45, 33.6], [-11.28, -2.03, 33.6], [-13.44, 0.5, 32.01], [-14.53, -3.16, 32.07], [-9.68, 0.22, 32.01], [-8.69, -2.75, 32.05], [-11.23, -2.04, 30.59], [-8.06, 2.47, 30.55], [-7.96, -0.88, 28.48], [-11.3, 1.36, 29.25], [-12.77, -4.34, 29.29], [-13.7, -1.25, 28.98]], "largest_force_eV_per_A": 0.029}, "notes_on_the_results": {"warnings": ["The joined cell has rearranged, moving an atom of Si in Cu₂SiS₃ by 2.8 Å, and another search could end elsewhere.", "The crystals have begun to react or mix, and the values include that. These atoms have lost at least half of their shortest bonds to their own crystal, and are bonded to the other: 1 Si of Cu₂SiS₃ (from S to Mg)."]}, "run_times": ["structure search with the learned potential PET-MAD and D3 (192 atoms): 420 s on 16 vCPUs (AMD EPYC).", "r²SCAN+rVV10 potentials and edges of a bulk crystal in our DFT code (12 atoms): 11 s on 16 vCPUs (AMD EPYC).", "HSE06 band edges of a bulk crystal in our DFT code (12 atoms): 19 s on 16 vCPUs (AMD EPYC).", "r²SCAN+rVV10 relaxation of a slab in our DFT code, 7 runs (48 to 192 atoms): 66 to 1,859 s each on 16 vCPUs (AMD EPYC, Intel Xeon).", "r²SCAN+rVV10 single point of a slab in our DFT code, 7 runs (48 to 192 atoms): 47 to 669 s each on 16 vCPUs (AMD EPYC, Intel Xeon)."]}